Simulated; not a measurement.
{"title": "Ordered monolayers of R–SH (R = pentafluorophenyl) on bare Ru(0001)", "method": "Plane-wave PAW DFT in VASP 6.6.1, at 0 K with no vibrations. rev-vdW-DF2 relaxed the structures, and r²SCAN+rVV10, optB88-vdW and BEEF-vdW are single points on those. The three vdW-DFs use VASP's recommended PAW datasets at 500 eV, and r²SCAN+rVV10 harder ones at 600 eV. The single points have real-space projectors, a dipole correction and on a metal a finer mesh of k-points than the relaxations. Smearing is Gaussian, of 0.15 eV on a metal and otherwise 0.03, and energies are extrapolated to none. At each density, rigid molecules with extended chains were packed from random starts, the learned potential PET-MAD-S with D3 relaxed and varied the best of those, and DFT relaxed the lowest few. The free molecule is the lowest of up to four conformers, with its chain extended. Further searches started with a ring lying flat on the face, and at each density also with an upright molecule beside it. That one had to stay bound to the face.", "known_errors": "This kind of calculation missed our marks against measured monolayers, each of which was compared at its measured density, or else at the one with the lowest energy per molecule. For 33 layers the change of work function was off by 0.5 to 0.6 eV (69 to 87%, by the functional), mostly too negative, which is about as poor as guessing one value. Only 8 of those were measured from a clean face, and there rev-vdW-DF2 was off by 0.4 eV (56%). The tilts of 22 were off by 23° (109%), mostly too large. The thicknesses of 13 were off by 18%, and the densities of 18 by 19%, both mostly too small. The energies are unchecked. A second, harder search of 55 random layers found a packing over 0.1 eV lower for 3 of them, by up to 0.3 eV (16%). It moved their changes of work function, which depend strongly on the packing, by about 0.14 eV (12%) on average, and by up to 1.6 eV. Finer k-points moved 16 layers' energies by at most 0.02 eV (0.3% on average). The layer is a perfect crystal with at most three molecules in its cell, on a flat face. So small a cell can space the heads unevenly, which overstates a layer's crowding. A real layer has disordered chains, domains and pinholes, and may rebuild the face, as thiolates do on Cu, Ag and Au by binding adatoms. The search started from the stated form of the head, with acidic protons free to move, so another form may be lower. No barrier to forming the layer, or to its falling apart, was calculated. The energies leave out the entropy that a gas loses on binding, and any solvent, so they don't by themselves say which density forms. ", "face": {"name": "bare Ru(0001)", "made": "The slab was cut from the bulk crystal, with 4 atomic layers. The lowest 2 are held at the bulk's places. It keeps the lattice constants of r²SCAN+rVV10, and was relaxed again in each layer's own cell."}, "molecule": {"formula": "C₆HF₅S", "smiles": "Sc1c(F)c(F)c(F)c(F)c1F", "R": "pentafluorophenyl"}, "equation": "R–SH → RS* + ½ H₂", "notation": "* marks what is on the face, and a negative energy is downhill from the clean face and the gas. A tilt is from the face's normal, and the thickness runs from the clean face's highest atom to each molecule's highest, both other than H, and is averaged over the cell's molecules. The change of work function is that of the vacuum level over the face, against that under the slab.", "layers": [{"molecules_per_nm²": 3.97, "area_per_molecule_Å²": 25.2, "molecules_in_the_cell": 2, "k_points": "5×8", "energy_of_the_equation_per_molecule_eV": {"rev-vdW-DF2": -2.36, "r²SCAN+rVV10": -2.66, "optB88-vdW": -2.44, "BEEF-vdW": -2.03}, "energy_per_area_in_rev-vdW-DF2_eV_per_nm²": -9.4, "change_of_work_function_eV": {"rev-vdW-DF2": -0.16, "r²SCAN+rVV10": -0.18, "optB88-vdW": -0.07, "BEEF-vdW": 0.1}, "work_function_of_the_clean_slab_eV": {"rev-vdW-DF2": 5.34, "r²SCAN+rVV10": 5.17, "optB88-vdW": 5.32, "BEEF-vdW": 5.24}, "tilt_of_each_tail_degrees": [2, 2], "thickness_Å": 7.7, "each_molecule's_bonds_to_the_face_Å": ["S–Ru 2.33, S–Ru 2.33, S–Ru 2.33", "S–Ru 2.33, S–Ru 2.33, S–Ru 2.33"], "packings_relaxed_with_the_potential": 75, "DFT's_other_packings_above_it_eV_per_molecule": [0.0, 0.01]}, {"molecules_per_nm²": 3.17, "area_per_molecule_Å²": 31.5, "molecules_in_the_cell": 2, "k_points": "5×6", "energy_of_the_equation_per_molecule_eV": {"rev-vdW-DF2": -2.62, "r²SCAN+rVV10": -2.92, "optB88-vdW": -2.61, "BEEF-vdW": -1.87}, "energy_per_area_in_rev-vdW-DF2_eV_per_nm²": -8.3, "change_of_work_function_eV": {"rev-vdW-DF2": 0.14, "r²SCAN+rVV10": 0.16, "optB88-vdW": 0.22, "BEEF-vdW": 0.4}, "work_function_of_the_clean_slab_eV": {"rev-vdW-DF2": 5.35, "r²SCAN+rVV10": 5.17, "optB88-vdW": 5.32, "BEEF-vdW": 5.23}, "tilt_of_each_tail_degrees": [72, 14], "thickness_Å": 5.9, "each_molecule's_bonds_to_the_face_Å": ["C–Ru 2.13, C–Ru 2.17, C–Ru 2.20, S–Ru 2.32, F–Ru 2.38, S–Ru 2.43, S–Ru 2.84", "S–Ru 2.32, S–Ru 2.36, S–Ru 2.38"], "packings_relaxed_with_the_potential": 72, "DFT's_other_packings_above_it_eV_per_molecule": [0.33], "doubts": ["Some of these results are doubtful; see the notes after them."], "notes_on_the_results": {"doubts": ["A ring has leant over, and binds the metal through its own carbons, so its values are unlike an upright layer's, which in BEEF-vdW is often the lower."]}}, {"molecules_per_nm²": 2.65, "area_per_molecule_Å²": 37.8, "molecules_in_the_cell": 2, "k_points": "5×5", "energy_of_the_equation_per_molecule_eV": {"rev-vdW-DF2": -3.02, "r²SCAN+rVV10": -3.3, "optB88-vdW": -2.9, "BEEF-vdW": -2.15}, "energy_per_area_in_rev-vdW-DF2_eV_per_nm²": -8.0, "change_of_work_function_eV": {"rev-vdW-DF2": 0.28, "r²SCAN+rVV10": 0.3, "optB88-vdW": 0.35, "BEEF-vdW": 0.52}, "work_function_of_the_clean_slab_eV": {"rev-vdW-DF2": 5.35, "r²SCAN+rVV10": 5.17, "optB88-vdW": 5.32, "BEEF-vdW": 5.24}, "tilt_of_each_tail_degrees": [88, 18], "thickness_Å": 5.2, "each_molecule's_bonds_to_the_face_Å": ["C–Ru 2.14, C–Ru 2.14, C–Ru 2.16, C–Ru 2.19, C–Ru 2.20, C–Ru 2.24, S–Ru 2.37, S–Ru 2.43, S–Ru 2.97", "S–Ru 2.31, S–Ru 2.31, S–Ru 2.39"], "packings_relaxed_with_the_potential": 53, "doubts": ["Some of these results are doubtful; see the notes after them."], "notes_on_the_results": {"doubts": ["A ring has leant over, and binds the metal through its own carbons, so its values are unlike an upright layer's, which in BEEF-vdW is often the lower."]}}], "between_the_densities": {"molecules_per_nm²_with_the_lowest_energy_per_molecule": {"rev-vdW-DF2": 2.65, "r²SCAN+rVV10": 2.65, "optB88-vdW": 2.65, "BEEF-vdW": 2.65}, "one_density_is_within_0.05_eV_of_the_lowest_in_every_method": true, "energy_of_each_added_molecule_eV": {"from 2.65 to 3.17 per nm²": {"rev-vdW-DF2": -0.7, "r²SCAN+rVV10": -1.0, "optB88-vdW": -1.2, "BEEF-vdW": -0.5}, "from 3.17 to 3.97 per nm²": {"rev-vdW-DF2": -1.3, "r²SCAN+rVV10": -1.6, "optB88-vdW": -1.8, "BEEF-vdW": -2.7}}, "note": "An added molecule's energy is a small difference between two layers, which magnifies their errors several times."}, "structure_of_one_layer": {"molecules_per_nm²": 3.97, "cell_Å": [[0.0, 9.343, 0.0], [-5.394, 0.0, 0.0], [0.0, 0.0, 30.0]], "atoms_Å": ["Ru -2.70 1.56 1.00 held", "Ru -1.35 0.78 3.13 held", "Ru -2.69 1.56 5.27", "Ru -1.35 0.80 7.36", "Ru -4.05 3.89 1.00 held", "Ru -2.70 3.11 3.13 held", "Ru -4.05 3.89 5.25", "Ru -2.67 3.10 7.36", "Ru 0.00 1.56 1.00 held", "Ru -4.05 0.78 3.13 held", "Ru -0.00 1.56 5.27", "Ru -4.05 0.78 7.31", "Ru -1.35 3.89 1.00 held", "Ru 0.00 3.11 3.13 held", "Ru -1.35 3.89 5.27", "Ru -0.02 3.10 7.36", "Ru -2.70 6.23 1.00 held", "Ru -1.35 5.45 3.13 held", "Ru -2.70 6.23 5.27", "Ru -1.35 5.45 7.31", "Ru -4.05 8.56 1.00 held", "Ru -2.70 7.79 3.13 held", "Ru -4.05 8.56 5.27", "Ru -2.72 7.77 7.36", "Ru 0.00 6.23 1.00 held", "Ru -4.05 5.45 3.13 held", "Ru 0.00 6.23 5.27", "Ru -4.05 5.47 7.36", "Ru -1.35 8.56 1.00 held", "Ru 0.00 7.79 3.13 held", "Ru -1.35 8.56 5.25", "Ru 0.02 7.77 7.36", "S -1.35 8.57 9.07", "C -1.32 8.60 10.85", "C -0.32 9.31 11.53", "F 0.64 9.96 10.84", "C -0.29 9.36 12.92", "F 0.69 10.05 13.55", "C -1.26 8.69 13.66", "F -1.23 8.73 15.00", "C -2.27 7.98 13.00", "F -3.21 7.32 13.71", "C -2.29 7.94 11.61", "F -3.28 7.24 11.01", "S -4.04 3.89 9.07", "C -4.04 3.93 10.85", "C -3.06 3.26 11.59", "F -2.09 2.54 10.97", "C -3.06 3.30 12.98", "F -2.11 2.64 13.68", "C -4.04 4.02 13.66", "F -4.04 4.06 15.00", "C -5.03 4.69 12.94", "F -5.99 5.38 13.59", "C -5.02 4.64 11.55", "F -5.99 5.30 10.87"]}, "run_times": ["rev-vdW-DF2 relaxation of a molecule in VASP, with the learned potential PET-MAD-S choosing the steps (13 atoms): 239 s on 32 vCPUs (AMD EPYC).", "single points of a molecule in VASP, in rev-vdW-DF2, optB88-vdW, BEEF-vdW (13 atoms): 351 s on 32 vCPUs (AMD EPYC).", "single points of a molecule in VASP, in r²SCAN+rVV10 (13 atoms): 213 s on 32 vCPUs (AMD EPYC).", "rev-vdW-DF2 relaxation of a molecule in VASP, with the learned potential PET-MAD-S choosing the steps (2 atoms): 160 s on 8 vCPUs (AMD EPYC).", "single points of a molecule in VASP, in rev-vdW-DF2, optB88-vdW, BEEF-vdW (2 atoms): 206 s on 8 vCPUs (AMD EPYC).", "single points of a molecule in VASP, in r²SCAN+rVV10 (2 atoms): 183 s on 8 vCPUs (AMD EPYC).", "search over packings with the learned potential PET-MAD-S and D3, 5 runs (56 to 72 atoms): 193 to 756 s each on 32 vCPUs (AMD EPYC, Intel Xeon).", "rev-vdW-DF2 relaxation in VASP, with the learned potential PET-MAD-S choosing the steps, 8 runs (56 to 72 atoms): 1,165 to 8,191 s each on 32 vCPUs (AMD EPYC, Intel Xeon).", "rev-vdW-DF2 relaxation in VASP, with the learned potential PET-MAD-S choosing the steps, 16 runs (24 to 48 atoms): 777 to 4,669 s each on 16 vCPUs (AMD EPYC, Intel Xeon).", "single points in VASP, in rev-vdW-DF2, optB88-vdW, BEEF-vdW, 5 runs (56 to 72 atoms): 2,772 to 6,437 s each on 32 vCPUs (AMD EPYC, Intel Xeon).", "single points in VASP, in rev-vdW-DF2, optB88-vdW, BEEF-vdW, 5 runs (32 to 48 atoms): 3,665 to 8,234 s each on 16 vCPUs (AMD EPYC, Intel Xeon).", "single points in VASP, in r²SCAN+rVV10, 6 runs (32 to 72 atoms): 4,819 to 8,917 s each on 32 vCPUs (AMD EPYC, Intel Xeon).", "single points in VASP, in rev-vdW-DF2, with spin, 3 runs (56 to 72 atoms): 1,083 to 2,852 s each on 32 vCPUs (AMD EPYC).", "search over packings with the learned potential PET-MAD-S and D3, 2 runs (36 atoms): 139 to 208 s each on 16 vCPUs (AMD EPYC, Intel Xeon)."]}